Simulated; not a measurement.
{"material": "I-42d ZnSnSb₂(100) on Fm-3m MgSe(100)", "family": "junctions of semiconductors and insulators", "design": {"substrate": "MgSe", "film": "ZnSnSb2", "fit": 1}, "method": "One abrupt interface between two stoichiometric slabs in vacuum, at 0 K, with the film strained to the substrate. Indices are on the axes of each space group's standard setting. Each crystal was relaxed beforehand in r²SCAN+rVV10 in VASP. The learned potential PET-MAD ranked its faces and endings, and with D3 chose the arrangement, and but for magnetic metals and some other magnets set the film's thinning and inner displacements and each slab's far face, which DFT holds as they are. r²SCAN+rVV10 in our DFT code (PAW, 480 eV, dipole correction) relaxed up to 6 Å on each side of the interface, and the same atoms of each slab alone, for up to three pairs of endings. The values are those of the pair with the highest work of separation less the cost of its two cuts, which is the potential's less what the bare slabs gain in DFT. Band edges are those of the unstrained bulk crystals in HSE06, plus any spin–orbit shift from r²SCAN in VASP, lined up by the atoms' potentials in each slab's middle, and followed to the interface along any field there.", "check_against_measurements": {"summary": "The valence offsets were compared with published measurements on 103 pairs, whatever face was measured, and the conduction offsets on 40, many of them derived from measured gaps. They were 0.91 and 0.93 eV off (root mean square). Half of the valence offsets were within 0.38 eV, but 19 missed by over 1 eV, and the worst by 3.9 eV. Sorted afterwards, those with a face that is said to be made neutral by a partly filled plane, or with a warning of a field, did no better than predicting no change, and those with a gap of over 6 eV were about 1.2 eV off. The work and the dipole are unchecked. About a fifth of the library was added after this comparison: most of its magnets, ordered alloys and semimetals, every crystal of over 24 atoms, and those with Pr, Nd or a noble gas.", "properties": {"valence offset": {"bar": "missed, with a mean error in a change of 0.92 eV, against a bar of 0.35 and 1.76 for predicting no change", "least_change_taken_as_resolved": "0.95 eV"}, "conduction offset": {"bar": "missed, with a mean error in a change of 0.70 eV, against a bar of 0.35 and 1.42 for predicting no change", "least_change_taken_as_resolved": "0.95 eV"}}}, "warnings": ["Nothing tests how far the two crystals would react in time, or whether this interface could be grown. Other faces, endings or oxygen contents can give very different values."], "caution": "Some of these results are doubtful; see the notes after them.", "substrate": {"formula": "MgSe", "space_group": "Fm-3m", "lattice_lengths_A": [5.451, 5.451, 5.451], "face": "(100)", "cells_in_the_ending": 1, "outer_planes_before_relaxing": "MgSe, MgSe at 2.7 Å", "on_the_relaxed_bare_face": "each element's outermost atom lies at a depth of 0.0 Å for Se and 0.2 Å for Mg", "hse06_gap_eV": 2.54, "r2scan_rvv10_gap_without_spin_orbit_coupling_eV": 2.47, "spin_orbit_coupling_included": true, "bare_ionisation_energy_eV": 5.5, "bare_electron_affinity_eV": 2.96}, "film": {"formula": "ZnSnSb2", "space_group": "I-42d", "lattice_lengths_A": [6.287, 6.287, 12.616], "face": "(100)", "cells_in_the_ending": 1, "outer_planes_before_relaxing": "Sb₂, Zn₂Sn₂ at 1.7 Å (the cut goes through a plane of Sb₃, and leaves it partly filled, with Sb₂)", "on_the_relaxed_bare_face": "each element's outermost atom lies at a depth of 0.0 Å for Sb, 1.8 Å for Sn and 1.9 Å for Zn", "note": "The lattice lengths are the unstrained crystal's, and the bare levels the strained film's.", "hse06_gap_eV": 0.36, "r2scan_rvv10_gap_without_spin_orbit_coupling_eV": 0.23, "spin_orbit_coupling_included": true, "bare_ionisation_energy_eV": 4.41, "bare_electron_affinity_eV": 4.05}, "fit": "2 cells of ZnSnSb₂(100) on 10 of MgSe(100), with [001] along [01-2], in 148.6 Å² and 252 atoms; the film is strained by −3.1% and −3.4% in the plane and +3.4% along its normal", "values": {"valence_offset_eV": 0.95, "conduction_offset_eV": -1.22, "work_of_separation_J_per_m2": 0.17, "shortest_distance_across_A": 3.1, "interface_dipole_eV": -0.14, "alignment": "straddling (type I), with the lower conduction edge in ZnSnSb₂ and the higher valence edge in ZnSnSb₂"}, "standard_errors": {}, "definitions": {"valence_offset_eV": "The film's valence edge less the substrate's.", "conduction_offset_eV": "The film's conduction edge less the substrate's.", "work_of_separation_J_per_m2": "The energy to part the interface into two relaxed slabs, with the film still strained.", "shortest_distance_across_A": "The shortest distance between an atom of the substrate and one of the film.", "interface_dipole_eV": "How far joining raises the film's levels against the substrate's, from where a common vacuum level puts them."}, "search": ["the learned potential PET-MAD, with D3's dispersion, relaxed 32 placings, and has a work of separation of 0.19 J/m² for this one", "MgSe ends, before relaxing and in one cell of its face, in MgSe, MgSe at 2.7 Å", "ZnSnSb₂ ends, before relaxing and in one cell of its face, in Sb₂, Zn₂Sn₂ at 1.7 Å (the cut goes through a plane of Sb₃, and leaves it partly filled, with Sb₂)"], "other_endings": [], "bonding": "shortest distance across 3.10 Å (Sb–Mg, the film's atom first); contacts within 1.17 times their covalent radii and 0.7 Å of both atoms' shortest: Sb–Mg 1.3 per nm² at 3.10–3.25 Å", "structure": {"cell_A": [[3.854, 11.563, 0.0], [-11.563, 3.854, 0.0], [0.0, 0.0, 56.0]], "symbols": "Mg Se Mg Se Mg Se Mg Se Mg Se Mg Se Mg Se Mg Se Mg Se Mg Se Mg Se Mg Se Mg Se Mg Se Mg Se Mg Se Mg Se Mg Se Mg Se Mg Se Mg Se Mg Se Mg Se Mg Se Mg Se Mg Se Mg Se Mg Se Mg Se Mg Se Mg Se Mg Se Mg Se Mg Se Mg Se Mg Se Mg Se Mg Se Mg Se Mg Se Mg Se Mg Se Mg Se Mg Se Mg Se Mg Se Mg Se Mg Se Mg Se Mg Se Mg Se Mg Se Mg Se Mg Se Mg Se Mg Se Mg Se Mg Se Mg Se Mg Se Mg Se Mg Se Mg Se Mg Se Mg Se Mg Se Mg Se Mg Se Mg Se Mg Se Sb Sb Zn Zn Sn Sn Sb Sb Sb Sb Zn Zn Sn Sn Sb Sb Sb Sb Zn Zn Sn Sn Sb Sb Sb Sb Zn Zn Sn Sn Sb Sb Sb Sb Zn Zn Sn Sn Sb Sb Sb Sb Zn Zn Sn Sn Sb Sb Sb Sb Zn Zn Sn Sn Sb Sb Sb Sb Zn Zn Sn Sn Sb Sb Sb Sb Zn Zn Sn Sn Sb Sb Sb Sb Zn Zn Sn Sn Sb Sb Sb Sb Zn Zn Sn Sn Sb Sb Sb Sb Zn Zn Sn Sn Sb Sb Sb Sb Zn Zn Sn Sn Sb Sb Sb Sb Zn Zn Sn Sn Sb Sb", "substrate_atoms": 140, "positions_from_the_learned_potential_A": [[-7.7, 7.71, 7.01], [-5.78, 5.77, 6.8], [-5.78, 5.78, 9.54], [-7.71, 7.71, 9.64], [-7.71, 7.71, 12.33], [-5.78, 5.78, 12.33], [-5.78, 5.78, 15.05], [-7.71, 7.71, 15.05], [-7.71, 7.71, 17.78], [-5.78, 5.78, 17.78], [-5.79, 5.78, 20.59], [-7.7, 7.73, 20.46], [-7.72, 3.82, 23.2], [-5.83, 5.83, 23.35], [-7.7, 11.56, 7.01], [-5.78, 9.63, 6.8], [-5.78, 9.64, 9.54], [-7.71, 11.56, 9.64], [-7.71, 11.56, 12.33], [-5.78, 9.64, 12.33], [-5.78, 9.64, 15.05], [-7.71, 11.56, 15.05], [-7.71, 11.56, 17.78], [-5.78, 9.64, 17.78], [-5.77, 9.64, 20.57], [-7.73, 11.54, 20.47], [-7.7, 7.73, 23.08], [-5.78, 9.65, 23.36], [-7.7, 15.41, 7.01], [-5.78, 13.48, 6.8], [-5.78, 13.49, 9.54], [3.85, 11.56, 9.64], [-7.71, 15.42, 12.33], [-5.78, 13.49, 12.33], [-5.78, 13.49, 15.05], [-7.71, 15.42, 15.05], [3.85, 11.56, 17.78], [-5.78, 13.49, 17.78], [-5.78, 13.48, 20.52], [3.84, 11.55, 20.43], [-7.73, 11.54, 23.09], [-5.84, 13.44, 23.2], [-3.85, 7.71, 7.01], [-1.92, 5.77, 6.8], [-1.93, 5.78, 9.54], [-3.86, 7.71, 9.64], [-3.85, 7.71, 12.33], [-1.93, 5.78, 12.33], [-1.93, 5.78, 15.05], [-3.85, 7.71, 15.05], [-3.85, 7.71, 17.78], [-1.93, 5.78, 17.78], [-1.94, 5.78, 20.58], [-3.85, 7.71, 20.49], [-3.88, 3.91, 23.21], [-1.91, 5.81, 23.35], [-3.85, 11.56, 7.01], [-1.92, 9.63, 6.8], [-1.93, 9.64, 9.54], [-3.86, 11.56, 9.64], [-3.85, 11.56, 12.33], [-1.93, 9.64, 12.33], [-1.93, 9.64, 15.05], [-3.85, 11.56, 15.05], [-3.85, 11.56, 17.78], [-1.93, 9.64, 17.78], [-1.91, 9.65, 20.6], [-3.85, 11.55, 20.47], [-3.85, 7.73, 23.12], [-1.92, 9.65, 23.37], [-7.7, 3.85, 7.01], [-1.92, 13.48, 6.8], [-5.78, 1.93, 9.54], [-7.71, 3.85, 9.64], [-7.71, 3.85, 12.33], [-1.93, 13.49, 12.33], [-1.93, 13.49, 15.05], [-7.71, 3.85, 15.05], [-7.71, 3.85, 17.78], [-1.93, 13.49, 17.78], [-5.77, 1.93, 20.58], [-7.69, 3.83, 20.5], [-3.85, 11.54, 23.09], [-1.95, 13.47, 23.36], [0.01, 3.85, 7.01], [-9.63, 5.77, 6.8], [-9.64, 5.78, 9.54], [-0.0, 3.85, 9.64], [0.0, 3.85, 12.33], [-9.64, 5.78, 12.33], [-9.64, 5.78, 15.05], [0.0, 3.85, 15.05], [0.0, 3.85, 17.78], [-9.64, 5.78, 17.78], [-9.62, 5.77, 20.47], [0.01, 3.89, 20.45], [3.84, 11.55, 23.02], [-9.63, 5.76, 23.1], [0.01, 7.71, 7.01], [-9.63, 9.63, 6.8], [-9.64, 9.64, 9.54], [-0.0, 7.71, 9.64], [0.0, 7.71, 12.33], [-9.64, 9.64, 12.33], [-9.64, 9.64, 15.05], [0.0, 7.71, 15.05], [-0.0, 7.71, 17.78], [-9.64, 9.64, 17.78], [1.92, 5.78, 20.58], [0.0, 7.71, 20.49], [0.02, 3.87, 23.08], [-9.64, 9.62, 23.4], [0.01, 11.56, 7.01], [1.93, 9.63, 6.8], [1.93, 9.64, 9.54], [-0.0, 11.56, 9.64], [0.0, 11.56, 12.33], [1.93, 9.64, 12.33], [1.93, 9.64, 15.05], [0.0, 11.56, 15.05], [0.0, 11.56, 17.78], [1.93, 9.64, 17.78], [1.91, 9.64, 20.57], [-0.0, 11.57, 20.53], [-0.01, 7.73, 23.12], [1.94, 9.64, 23.34], [-3.85, 3.85, 7.01], [-1.92, 1.92, 6.8], [-1.93, 1.93, 9.54], [-3.86, 3.85, 9.64], [-3.85, 3.85, 12.33], [-1.93, 1.93, 12.33], [-1.93, 1.93, 15.05], [-3.85, 3.85, 15.05], [-3.85, 3.85, 17.78], [-1.93, 1.93, 17.78], [-1.93, 1.95, 20.53], [-3.87, 3.87, 20.53], [0.05, 11.59, 23.23], [-1.85, 1.97, 23.19], [-2.65, 3.48, 49.14], [-10.98, 4.0, 49.2], [1.43, 6.28, 47.0], [-6.89, 13.79, 47.32], [-0.97, 1.79, 47.44], [-9.06, 7.69, 47.41], [-8.59, 12.11, 46.13], [-0.92, 6.17, 45.88], [0.95, 12.14, 45.81], [-10.63, 6.37, 45.52], [-9.59, 4.37, 44.22], [-0.02, 4.44, 44.15], [-7.63, 10.19, 44.25], [1.97, 10.11, 44.21], [-1.91, 3.46, 42.75], [-7.52, 14.97, 42.58], [1.78, 5.44, 42.58], [0.02, 9.24, 42.42], [0.98, 7.31, 40.96], [-6.73, 13.1, 40.96], [-0.94, 1.53, 40.96], [-8.65, 7.31, 40.96], [-8.65, 12.13, 39.5], [-0.78, 6.29, 39.33], [0.81, 12.19, 39.34], [-10.58, 6.35, 39.17], [-9.62, 4.42, 37.71], [0.02, 4.42, 37.71], [-7.69, 10.21, 37.71], [1.95, 10.2, 37.71], [-1.91, 3.46, 36.25], [-7.52, 14.97, 36.08], [1.78, 5.44, 36.09], [0.02, 9.24, 35.92], [0.98, 7.31, 34.46], [-6.73, 13.1, 34.46], [-0.94, 1.53, 34.46], [-8.65, 7.31, 34.46], [-8.65, 12.13, 33.0], [-0.78, 6.29, 32.83], [0.81, 12.19, 32.84], [-10.58, 6.35, 32.67], [-9.62, 4.41, 31.2], [0.04, 4.41, 31.26], [-7.72, 10.25, 31.16], [1.88, 10.14, 31.2], [-1.89, 3.47, 29.9], [-7.6, 14.97, 29.63], [-9.76, 9.16, 29.57], [-0.05, 9.18, 29.34], [0.03, 6.72, 28.3], [-6.14, 13.57, 28.02], [-0.82, 1.66, 28.06], [-8.1, 7.45, 28.06], [-3.08, 1.07, 26.41], [-10.07, 6.1, 26.41], [-8.43, 5.41, 49.14], [-5.2, 2.07, 49.2], [-4.35, 8.21, 47.0], [-1.11, 11.86, 47.32], [-6.75, 3.72, 47.44], [-3.28, 5.76, 47.41], [-2.81, 10.19, 46.13], [-6.7, 8.09, 45.88], [-4.84, 14.06, 45.81], [-4.85, 4.44, 45.52], [-3.81, 2.44, 44.22], [-5.8, 6.37, 44.15], [-1.85, 8.27, 44.25], [-3.81, 12.04, 44.21], [-7.69, 5.39, 42.75], [-1.74, 13.04, 42.58], [-4.0, 7.37, 42.58], [-5.76, 11.17, 42.42], [-4.8, 9.24, 40.96], [-0.94, 11.17, 40.96], [-6.73, 3.46, 40.96], [-2.87, 5.39, 40.96], [-2.87, 10.2, 39.5], [-6.56, 8.22, 39.33], [-4.97, 14.11, 39.34], [-4.8, 4.42, 39.17], [-3.84, 2.49, 37.71], [-5.76, 6.35, 37.71], [-1.91, 8.28, 37.71], [-3.83, 12.13, 37.71], [-7.69, 5.39, 36.25], [-1.74, 13.04, 36.08], [-4.0, 7.37, 36.09], [-5.76, 11.17, 35.92], [-4.8, 9.24, 34.46], [-0.94, 11.17, 34.46], [-6.73, 3.46, 34.46], [-2.87, 5.39, 34.46], [-2.87, 10.2, 33.0], [-6.56, 8.22, 32.83], [-4.97, 14.11, 32.84], [-4.8, 4.42, 32.67], [-3.9, 2.47, 31.21], [-5.67, 6.37, 31.26], [-1.99, 8.27, 31.18], [-3.94, 12.07, 31.22], [-7.59, 5.41, 29.89], [-1.94, 13.14, 29.64], [-3.95, 7.17, 29.47], [-5.81, 11.21, 29.25], [-5.74, 8.72, 28.37], [-0.54, 11.51, 28.3], [-6.52, 3.7, 27.93], [-2.29, 5.42, 27.92], [-8.78, 3.48, 26.21], [-4.09, 3.78, 26.27]], "relaxed_positions_A": [[-7.7, 7.71, 7.01], [-5.78, 5.77, 6.8], [-5.78, 5.78, 9.54], [-7.71, 7.71, 9.64], [-7.71, 7.71, 12.33], [-5.78, 5.78, 12.33], [-5.78, 5.78, 15.05], [-7.71, 7.71, 15.05], [-7.71, 7.71, 17.78], [-5.78, 5.78, 17.78], [-5.79, 5.78, 20.59], [-7.7, 7.73, 20.47], [-7.73, 3.82, 23.19], [-5.82, 5.83, 23.35], [-7.7, 11.56, 7.01], [-5.78, 9.63, 6.8], [-5.78, 9.64, 9.54], [-7.71, 11.56, 9.64], [-7.71, 11.56, 12.33], [-5.78, 9.64, 12.33], [-5.78, 9.64, 15.05], [-7.71, 11.56, 15.05], [-7.71, 11.56, 17.78], [-5.78, 9.64, 17.78], [-5.78, 9.64, 20.57], [-7.73, 11.54, 20.47], [-7.7, 7.73, 23.07], [-5.78, 9.64, 23.37], [-7.7, 15.41, 7.01], [-5.78, 13.48, 6.8], [-5.78, 13.49, 9.54], [3.85, 11.56, 9.64], [-7.71, 15.42, 12.33], [-5.78, 13.49, 12.33], [-5.78, 13.49, 15.05], [-7.71, 15.42, 15.05], [3.85, 11.56, 17.78], [-5.78, 13.49, 17.78], [-5.79, 13.48, 20.53], [3.84, 11.55, 20.44], [-7.73, 11.54, 23.08], [-5.85, 13.44, 23.22], [-3.85, 7.71, 7.01], [-1.92, 5.77, 6.8], [-1.93, 5.78, 9.54], [-3.86, 7.71, 9.64], [-3.85, 7.71, 12.33], [-1.93, 5.78, 12.33], [-1.93, 5.78, 15.05], [-3.85, 7.71, 15.05], [-3.85, 7.71, 17.78], [-1.93, 5.78, 17.78], [-1.93, 5.78, 20.58], [-3.85, 7.71, 20.5], [-3.88, 3.9, 23.21], [-1.91, 5.81, 23.37], [-3.85, 11.56, 7.01], [-1.92, 9.63, 6.8], [-1.93, 9.64, 9.54], [-3.86, 11.56, 9.64], [-3.85, 11.56, 12.33], [-1.93, 9.64, 12.33], [-1.93, 9.64, 15.05], [-3.85, 11.56, 15.05], [-3.85, 11.56, 17.78], [-1.93, 9.64, 17.78], [-1.92, 9.64, 20.59], [-3.85, 11.55, 20.48], [-3.85, 7.72, 23.11], [-1.93, 9.64, 23.38], [-7.7, 3.85, 7.01], [-1.92, 13.48, 6.8], [-5.78, 1.93, 9.54], [-7.71, 3.85, 9.64], [-7.71, 3.85, 12.33], [-1.93, 13.49, 12.33], [-1.93, 13.49, 15.05], [-7.71, 3.85, 15.05], [-7.71, 3.85, 17.78], [-1.93, 13.49, 17.78], [-5.77, 1.93, 20.59], [-7.69, 3.83, 20.5], [-3.85, 11.55, 23.09], [-1.95, 13.47, 23.37], [0.01, 3.85, 7.01], [-9.63, 5.77, 6.8], [-9.64, 5.78, 9.54], [-0.0, 3.85, 9.64], [0.0, 3.85, 12.33], [-9.64, 5.78, 12.33], [-9.64, 5.78, 15.05], [0.0, 3.85, 15.05], [0.0, 3.85, 17.78], [-9.64, 5.78, 17.78], [-9.62, 5.77, 20.48], [0.01, 3.89, 20.45], [3.84, 11.55, 23.02], [-9.63, 5.77, 23.12], [0.01, 7.71, 7.01], [-9.63, 9.63, 6.8], [-9.64, 9.64, 9.54], [-0.0, 7.71, 9.64], [0.0, 7.71, 12.33], [-9.64, 9.64, 12.33], [-9.64, 9.64, 15.05], [0.0, 7.71, 15.05], [0.0, 7.71, 17.78], [-9.64, 9.64, 17.78], [1.92, 5.78, 20.57], [0.0, 7.71, 20.5], [0.02, 3.87, 23.07], [-9.64, 9.62, 23.39], [0.01, 11.56, 7.01], [1.93, 9.63, 6.8], [1.93, 9.64, 9.54], [-0.0, 11.56, 9.64], [0.0, 11.56, 12.33], [1.93, 9.64, 12.33], [1.93, 9.64, 15.05], [0.0, 11.56, 15.05], [0.0, 11.56, 17.78], [1.93, 9.64, 17.78], [1.91, 9.64, 20.58], [-0.0, 11.57, 20.53], [-0.01, 7.73, 23.11], [1.93, 9.64, 23.36], [-3.85, 3.85, 7.01], [-1.92, 1.92, 6.8], [-1.93, 1.93, 9.54], [-3.86, 3.85, 9.64], [-3.85, 3.85, 12.33], [-1.93, 1.93, 12.33], [-1.93, 1.93, 15.05], [-3.85, 3.85, 15.05], [-3.85, 3.85, 17.78], [-1.93, 1.93, 17.78], [-1.93, 1.95, 20.53], [-3.87, 3.87, 20.53], [0.03, 11.59, 23.21], [-1.86, 1.97, 23.2], [-2.65, 3.48, 49.15], [-10.99, 4.0, 49.21], [1.42, 6.28, 47.01], [-6.9, 13.79, 47.33], [-0.97, 1.79, 47.45], [-9.07, 7.68, 47.42], [-8.6, 12.11, 46.14], [-0.93, 6.17, 45.89], [0.94, 12.14, 45.82], [-10.64, 6.37, 45.53], [-9.6, 4.36, 44.23], [-0.03, 4.44, 44.16], [-7.64, 10.19, 44.26], [1.97, 10.11, 44.22], [-1.92, 3.46, 42.76], [-7.53, 14.96, 42.59], [1.77, 5.44, 42.59], [0.01, 9.24, 42.43], [0.97, 7.31, 40.97], [-6.73, 13.1, 40.97], [-0.95, 1.53, 40.97], [-8.66, 7.31, 40.97], [-8.66, 12.13, 39.51], [-0.78, 6.29, 39.34], [0.81, 12.18, 39.34], [-10.59, 6.35, 39.18], [-9.63, 4.42, 37.72], [0.01, 4.42, 37.72], [-7.7, 10.2, 37.72], [1.94, 10.2, 37.72], [-1.92, 3.46, 36.26], [-7.53, 14.96, 36.09], [1.77, 5.44, 36.09], [0.01, 9.24, 35.93], [0.97, 7.31, 34.47], [-6.73, 13.1, 34.47], [-0.95, 1.53, 34.47], [-8.66, 7.31, 34.47], [-8.66, 12.13, 33.01], [-0.78, 6.29, 32.84], [0.81, 12.18, 32.84], [-10.59, 6.35, 32.68], [-9.62, 4.41, 31.2], [0.06, 4.42, 31.28], [-7.73, 10.26, 31.17], [1.87, 10.13, 31.21], [-1.9, 3.48, 29.92], [-7.61, 14.95, 29.64], [-9.75, 9.13, 29.57], [-0.05, 9.17, 29.34], [0.04, 6.72, 28.36], [-6.13, 13.56, 28.05], [-0.8, 1.67, 28.1], [-8.08, 7.45, 28.04], [-3.05, 1.1, 26.44], [-10.07, 6.1, 26.42], [-8.44, 5.41, 49.15], [-5.21, 2.07, 49.21], [-4.36, 8.2, 47.01], [-1.12, 11.86, 47.33], [-6.76, 3.72, 47.45], [-3.29, 5.76, 47.42], [-2.82, 10.18, 46.14], [-6.71, 8.09, 45.89], [-4.84, 14.06, 45.82], [-4.85, 4.44, 45.53], [-3.82, 2.44, 44.23], [-5.81, 6.37, 44.16], [-1.86, 8.27, 44.26], [-3.82, 12.04, 44.22], [-7.7, 5.38, 42.76], [-1.75, 13.04, 42.59], [-4.01, 7.37, 42.59], [-5.77, 11.17, 42.43], [-4.81, 9.23, 40.97], [-0.95, 11.17, 40.97], [-6.73, 3.46, 40.97], [-2.88, 5.38, 40.97], [-2.88, 10.2, 39.51], [-6.57, 8.22, 39.34], [-4.97, 14.11, 39.34], [-4.8, 4.42, 39.18], [-3.84, 2.49, 37.72], [-5.77, 6.35, 37.72], [-1.91, 8.28, 37.72], [-3.84, 12.13, 37.72], [-7.7, 5.38, 36.26], [-1.75, 13.04, 36.09], [-4.01, 7.37, 36.09], [-5.77, 11.17, 35.93], [-4.81, 9.23, 34.47], [-0.95, 11.17, 34.47], [-6.73, 3.46, 34.47], [-2.88, 5.38, 34.47], [-2.88, 10.2, 33.01], [-6.57, 8.22, 32.84], [-4.97, 14.11, 32.84], [-4.8, 4.42, 32.68], [-3.9, 2.47, 31.22], [-5.67, 6.37, 31.28], [-1.99, 8.28, 31.19], [-3.95, 12.07, 31.22], [-7.6, 5.42, 29.91], [-1.92, 13.12, 29.66], [-3.96, 7.17, 29.49], [-5.81, 11.19, 29.25], [-5.72, 8.71, 28.38], [-0.48, 11.51, 28.32], [-6.51, 3.68, 27.97], [-2.3, 5.43, 27.95], [-8.78, 3.47, 26.24], [-4.08, 3.8, 26.3]], "largest_force_eV_per_A": 0.031}, "notes_on_the_results": {"known_limit": "Our DFT code often warns that a k-mesh, which is shifted off Γ, lacks the crystal's symmetry. For 107 bulk crystals with that warning, the HSE06 gaps were within 0.1 eV of VASP's. Its effect on the slabs is untested. ", "warnings": ["ZnSnSb₂'s bare levels, and so the dipole, are those of its partly filled plane, and may be far from a real surface's. So may the line-up, where the crystals hardly bond.", "r²SCAN all but closes ZnSnSb₂'s gap, so its edges are less sure.", "Alone, the slab of ZnSnSb₂ has rearranged, moving an atom of Zn by 1.2 Å, much as in the joined cell. Its bare levels are that slab's, and the work is measured against it."]}, "run_times": ["structure search with the learned potential PET-MAD and D3 (252 atoms): 464 s on 16 vCPUs (AMD EPYC).", "r²SCAN+rVV10 potentials and edges of a bulk crystal in our DFT code, 2 runs (2 to 8 atoms): 5 to 10 s each on 16 vCPUs (AMD EPYC).", "HSE06 band edges of a bulk crystal in our DFT code, 2 runs (2 to 8 atoms): 6 to 34 s each on 16 vCPUs (AMD EPYC, Intel Xeon).", "r²SCAN+rVV10 relaxation of a slab in our DFT code, 3 runs (112 to 252 atoms): 200 to 781 s each on 16 vCPUs (AMD EPYC).", "r²SCAN+rVV10 single point of a slab in our DFT code, 3 runs (112 to 252 atoms): 126 to 464 s each on 16 vCPUs (AMD EPYC)."]}